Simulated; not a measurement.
{"formula": "MnIr2Ga4", "space_group": "R-3m", "property": "plasma frequency and Fermi velocity", "method": {"name": "r²SCAN", "program": "The DFT code and BoltzTraP2 26.3.1", "known_error": "In our tests on 28 metals, its plasma frequencies missed the measured ones by 13% in the median and were mostly too high, most of all in the magnets Fe and FeSn, at 1.7 and 2.6 times the measured."}, "notes": ["BoltzTraP2 interpolated the bands from 213 irreducible k-points. The sums over the Fermi surface are at 300 K, without spin–orbit coupling. The plasma frequency is Drude's, unscreened. All electrons are taken to have one mean free path λ, which isn't calculated. Correlations that make electrons heavier are left out.", "These are the figures of the magnetic order that is given, and can change much with that order.", "The remaining notes are on the crystal's structure and ground state.", "r²SCAN can give a metal moments that are too large, or that the real one lacks, and can choose the wrong order."], "values": {"plasma_frequency_eV": 5.25, "rms_fermi_velocity_1e5_m_per_s": 7.97, "resistivity_times_mean_free_path_1e-16_ohm_m2": 14.6, "lowest_plasma_frequency_eV": 3.09, "highest_plasma_frequency_eV": 6.05, "resistivity_times_mean_free_path_along_best_axis_1e-16_ohm_m2": 11.2, "resistivity_times_mean_free_path_along_worst_axis_1e-16_ohm_m2": 38.0, "spin_polarisation_of_current_percent": -10}, "structure": {"cell": {"a": 4.248, "c": 20.349}, "sites": [["Mn", "3a", 0, 0, 0], ["Ir", "6c", 0, 0, 0.2569], ["Ga", "6c", 0, 0, 0.1324], ["Ga", "6c", 0, 0, 0.3881]], "relaxed_in": "r²SCAN", "starting_structure": "a guess, made by putting other elements into another crystal's structure, and relaxing or resizing it with learned potentials"}, "ground_state": {"method": "r²SCAN", "program": "dft", "energy_above_hull_meV_per_atom": 0, "magnetic_order": "ferromagnetic"}, "notes_on_the_results": {"notes": ["The plasma frequency is 6.05 eV in the ab plane and 3.09 along c, with a root mean square of 5.25.", "The resistivity times λ is 11.2 × 10⁻¹⁶ Ω m² in the ab plane and 38.0 along c, with a harmonic mean of 14.6.", "The mean plasma frequency is 3.53 eV for the majority spin and 3.89 eV for the minority spin, which add in squares. In these sums the two spins have 0.09 and 0.16 states per eV and atom, with root-mean-square velocities of 8.94 and 7.37 × 10⁵ m/s. With one relaxation time, the current's spin polarisation is 10%, in favour of the minority spin."]}, "run_times": {"this_property": ["r²SCAN single point with band energies, 3 runs (7 atoms, 864 k-points, spin-polarised): from 11 s (bands at 98 k-points) to 15 s (bands at 320 k-points) on 16 vCPUs (AMD EPYC), summing to 41 s.", "BoltzTraP2, band interpolation and Boltzmann transport, 2 runs (7 atoms, 9 bands): 14 s (98 irreducible k-points) and 15 s (213 irreducible k-points) on 4 vCPUs (AMD EPYC).", "Together these used 13 vCPU-minutes."]}}